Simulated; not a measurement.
{"formula": "RaGdCuO2(BO3)", "space_group": "P4bm", "property": "band gap", "method": {"name": "HSE06, without phonons or spin–orbit coupling, but for the values that name the coupling", "program": "dft", "known_error": "In our tests on 44 magnetic insulators of 3d metals, HSE06 missed the measured gap, mostly an edge of absorption, by 0.7 eV on average, and was usually too wide."}, "notes": ["Excitations within a partly filled d shell can absorb light far below this gap.", "That is with the moments along c, and is only an estimate, since a magnet's band edges may be other states in the two methods.", "The remaining notes are on the crystal's structure and ground state.", "Nearly all the compounds of Ra from which the hull is built are copies of like elements' compounds, so a missing competing phase is likelier than usual.", "r²SCAN can choose the wrong magnetic order, or give one to a crystal that really has none."], "caution": "The crystal's structure or ground state is in some doubt; see the notes after the results.", "structure": {"cell": {"a": 5.502, "c": 7.621}, "sites": [["Ra", "2a", 0, 0, 0], ["Gd", "2a", 0, 0, 0.4941], ["Cu", "2b", 0.5, 0, 0.2883], ["B", "2b", 0.5, 0, 0.7462], ["O", "2b", 0.5, 0, 0.9278], ["O", "4c", 0.1557, 0.6557, 0.6588], ["O", "4c", 0.253, 0.753, 0.2988]], "relaxed_in": "r²SCAN", "starting_structure": "a guess, made by putting other elements into another crystal's structure, with its cell estimated from like compounds, by learned potentials and a fit to DFT's volumes"}, "values": {"band_gap_eV": 2.8, "gap_type": "indirect", "valence_top_at": "X", "conduction_bottom_at": "M", "least_direct_gap_eV": 3.55, "least_direct_gap_at": "A", "band_gap_with_spin_orbit_eV": 2.79}, "ground_state": {"method": "r²SCAN", "program": "dft", "energy_above_hull_meV_per_atom": 0, "band_gap_eV": 0.53, "band_gap_with_spin_orbit_eV": 0.52, "magnetic_order": "antiferromagnetic", "kind_of_order_is_decided_in_this_method": false}, "notes_on_the_results": {"notes": ["The gap with spin–orbit coupling is HSE06's, less the 0.01 eV that the coupling takes from the gap in r²SCAN on this structure.", "The remaining notes are on the crystal's structure and ground state.", "The magnetic order is undecided, since the lowest states are too close to rank with confidence."]}, "run_times": {"this_property": ["HSE06 single point with band energies (18 atoms, 32 k-points, bands at 2 k-points, spin-polarised): 81 s on 32 vCPUs (Intel Xeon)."]}}